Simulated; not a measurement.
{"formula": "GeSb4S7", "space_group": "P2_1/m", "property": "effective masses", "method": {"name": "r²SCAN+rVV10 without spin–orbit coupling or phonons, as the bare bands' conductivity masses, averaged over each edge's carriers at 300 K", "program": "The DFT code and BoltzTraP2 26.3.1", "known_error": "In our tests against HSE06 with spin–orbit coupling, r²SCAN's mean masses were 8% off for the electrons of 12 semiconductors and 13% off for the holes of nine, which were mostly too light."}, "notes": ["A carrier's mass is the harmonic mean over directions.", "The distance to the next band is the least at one k-point, among the states within 0.1 eV of the edge.", "Spin–orbit coupling on its heavy atoms can change the masses markedly.", "Coordinates of k are in the reciprocal axes of the conventional cell.", "The remaining notes are on the crystal's structure and ground state.", "The gap in r²SCAN+rVV10 is typically 20 to 30% too narrow, by our tests."], "caution": "Some of these results are doubtful; see the notes after them.", "structure": {"cell": {"a": 11.343, "b": 3.814, "c": 13.97, "beta": 104.97}, "sites": [["Ge", "2e", 0.1377, 0.25, 0.2924], ["Sb", "2e", 0.4245, 0.25, 0.8759], ["Sb", "2e", 0.555, 0.25, 0.613], ["Sb", "2e", 0.8378, 0.25, 0.0272], ["Sb", "2e", 0.8479, 0.25, 0.4515], ["S", "2e", 0.0099, 0.25, 0.6088], ["S", "2e", 0.026, 0.25, 0.8923], ["S", "2e", 0.261, 0.25, 0.4617], ["S", "2e", 0.3926, 0.25, 0.0434], ["S", "2e", 0.5409, 0.25, 0.3172], ["S", "2e", 0.7386, 0.25, 0.7524], ["S", "2e", 0.7467, 0.25, 0.1744]], "relaxed_in": "r²SCAN+rVV10", "starting_structure": "a guess, made by putting other elements into another crystal's structure, and relaxing or resizing it with learned potentials"}, "values": {"electron_mass_mₑ": 0.42, "electron_masses_by_direction_mₑ": {"along b": 0.18, "at 4° from a": 1.1, "at 4° from the normal to the ab plane": 1.7}, "electron_density_of_states_mass_mₑ": 0.59, "effective_density_of_conduction_states_at_300_K_per_cm3": 1.2e+19, "conduction_bottom_at": "zone-boundary point k = (0.5, 0, 0)", "distance_to_the_next_conduction_band_eV": 0.19, "hole_mass_mₑ": 1.4, "hole_masses_by_direction_mₑ": {"along b": 0.95, "along a": 1.1, "normal to the ab plane": 6.0}, "hole_density_of_states_mass_mₑ": 1.7, "effective_density_of_valence_states_at_300_K_per_cm3": 5.7e+19, "valence_top_at": "Γ", "distance_to_the_next_valence_band_eV": 0.05}, "ground_state": {"method": "r²SCAN+rVV10", "program": "dft", "energy_above_hull_meV_per_atom": 25, "magnetic_order": "none"}, "notes_on_the_results": {"notes": ["With spin–orbit coupling the valence top is at a point near k = (0, 0, 0.17), so the holes' masses may differ from these.", "The remaining notes are on the crystal's structure and ground state.", "Learned potentials relaxed some other structures of this formula and put them higher, and DFT didn't calculate them, so one may still be lower."]}, "run_times": {"this_property": ["r²SCAN+rVV10 single point with band energies, 6 runs (24 atoms, 18 k-points): from 12 s (bands at 32 k-points) to 47 s (bands at 320 k-points) on 16 vCPUs (AMD EPYC), summing to 3.3 min.", "r²SCAN+rVV10 single point with band energies (24 atoms, 18 k-points, bands at 1 k-point): 16 s on 4 vCPUs (AMD EPYC).", "BoltzTraP2, band interpolation and Boltzmann transport (24 atoms, 9 bands, 681 irreducible k-points): 14 s on 4 vCPUs (AMD EPYC).", "Together these used 55 vCPU-minutes."]}}